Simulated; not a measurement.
{"formula": "Hf6ZnAl", "space_group": "P4/mmm", "property": "Bader charges", "method": {"name": "r²SCAN, with Bader's analysis of the density", "program": "our DFT code", "known_error": "In our tests on over 100 crystals, our DFT code's and VASP's mean charges of an element differed by 0.01 e in the median, and by about 0.3 e at most, in perchlorates, where our DFT code's match a calculation with all the electrons."}, "notes": ["A Bader charge is not an oxidation state: in a salt it's usually smaller, and in an alloy it also counts how the atoms share the space.", "Our own script averages the atoms' charges, and gives any maximum of the density on a bond between two like atoms of a non-metal or metalloid to those atoms.", "Electrons between the atoms, as in an electride, count as an atom's unless the density has a maximum there.", "The values leave out spin–orbit coupling."], "values": {"mean_charges_e": {"Hf": 0.35, "Zn": -1.18, "Al": -0.94}, "mean_basin_volumes_Å3": {"Hf": 19.6, "Zn": 20.8, "Al": 21.2}}, "structure": {"cell": {"a": 4.306, "c": 8.599}, "sites": [["Hf", "1a", 0, 0, 0], ["Hf", "1b", 0, 0, 0.5], ["Hf", "4i", 0, 0.5, 0.2495], ["Zn", "1c", 0.5, 0.5, 0], ["Al", "1d", 0.5, 0.5, 0.5]], "relaxed_in": "r²SCAN", "starting_structure": "a guess, made by putting other elements into a known structure and scaling its cell"}, "ground_state": {"method": "r²SCAN", "program": "our DFT code", "energy_above_hull_meV_per_atom": 45, "magnetic_order": "none"}, "run_times": {"this_property": ["Our DFT code, r²SCAN single point with Bader charges (8 atoms, 512 k-points): 33 s on 4 vCPUs (AMD EPYC)."]}}